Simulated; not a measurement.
{"formula": "ScAs3S6", "space_group": "P2_1/m", "property": "Bader charges", "method": {"name": "r²SCAN+rVV10, with Bader's analysis of the density", "program": "our DFT code", "known_error": "In our tests on over 100 crystals, our DFT code's and VASP's mean charges of an element differed by 0.01 e in the median, and by about 0.3 e at most, in perchlorates, where our DFT code's match a calculation with all the electrons."}, "notes": ["Sites are numbered by element in the order of the structure's list, and are given only where an element's atoms differ by 0.05 e or more.", "A Bader charge is not an oxidation state: in a salt it's usually smaller, and in an alloy it also counts how the atoms share the space.", "Our own script averages the atoms' charges, and gives any maximum of the density on a bond between two like atoms of a non-metal or metalloid to those atoms."], "caution": "The crystal's structure or ground state is in some doubt; see the notes after the results.", "values": {"mean_charges_e": {"Sc": 1.84, "As": 0.91, "S": -0.76}, "charges_of_unlike_sites_e": {"S1": -0.57, "S2": -0.65, "S3": -0.6, "S4": -0.87, "S5": -0.85, "S6": -1.03}, "mean_basin_volumes_Å3": {"Sc": 10.2, "As": 18.6, "S": 24.8}}, "structure": {"cell": {"a": 10.921, "b": 3.531, "c": 11.407, "beta": 101.94}, "sites": [["Sc", "2e", 0.1827, 0.25, 0.0266], ["As", "2e", 0.3308, 0.25, 0.426], ["As", "2e", 0.6021, 0.25, 0.1546], ["As", "2e", 0.9607, 0.25, 0.72], ["S", "2e", 0.1191, 0.25, 0.4318], ["S", "2e", 0.2558, 0.25, 0.7905], ["S", "2e", 0.6226, 0.25, 0.4379], ["S", "2e", 0.6296, 0.25, 0.9642], ["S", "2e", 0.7835, 0.25, 0.7922], ["S", "2e", 0.9636, 0.25, 0.1042]], "relaxed_in": "r²SCAN+rVV10", "starting_structure": "a guess, made by putting other elements into a known structure and scaling its cell"}, "ground_state": {"method": "r²SCAN+rVV10", "program": "our DFT code", "energy_above_hull_meV_per_atom": 63, "magnetic_order": "none"}, "notes_on_the_results": {"notes": ["The remaining notes are on the crystal's structure and ground state.", "At its size, the gap in r²SCAN+rVV10 is typically 20 to 40% too narrow, by our tests, and can be under half the real one."]}, "run_times": {"this_property": ["Our DFT code, r²SCAN+rVV10 single point with Bader charges (20 atoms, 96 k-points): 15 s on 16 vCPUs (AMD EPYC)."]}}